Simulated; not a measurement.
{"formula": "BaSrTi2O6", "space_group": "Fm-3m", "property": "relaxed structure and ground state", "method": {"name": "optB86b-vdW", "program": "VASP 6.6.1", "in_general": "The crystal is relaxed with density functional theory in VASP, a plane-wave PAW code, using optB86b-vdW, a nonlocal van der Waals functional, with spin. DFT starts from a learned potential's guess (PET-MAD or PET-OMat) where that lies near the starting structure, and from the starting structure too where the guess goes far. A few collinear magnetic orders are tried wherever a moment survives, and the relaxation keeps the starting symmetry unless such an order lowers it. All this is at 0 K, for perfectly ordered crystals, without zero-point energy, spin–orbit coupling or a Hubbard U. VASP gives the energies, forces and stresses, and our own optimiser moves the atoms and the cell, with the stress corrected for the finite cutoff.", "caveats": ["The real crystal has Ba and Sr at random. This is an ordered cubic model of it, in which they alternate."]}, "values": {"volume_Å3_per_atom": 12.36, "density_g_per_cm3": 5.6, "formation_energy_eV_per_atom": -3.367, "band_gap_eV": 1.83, "least_direct_gap_eV": 1.83, "magnetic_order": "none"}, "structure": {"cell": {"a": 7.907}, "sites": [["Ba", "4a", 0, 0, 0], ["Sr", "4b", 0.5, 0.5, 0.5], ["Ti", "8c", 0.25, 0.25, 0.25], ["O", "24d", 0, 0.25, 0.25]], "relaxed_in": "optB86b-vdW", "starting_structure": "a guess, made by putting Sr on some of the Ba sites of a supercell of BaTiO3", "before_relaxation": {"space_group": "Fm-3m", "cell": {"a": 7.899}, "sites": [["Ba", "4a", 0, 0, 0], ["Sr", "4b", 0.5, 0.5, 0.5], ["Ti", "8c", 0.25, 0.25, 0.25], ["O", "24d", 0, 0.25, 0.25]]}}, "notes_on_the_results": {"notes": ["Relaxed BaSrTi₂O₆: space group Fm-3m, 10 atoms in the primitive cell, 12.36 Å³ per atom, 5.60 g/cm³", "Neighbours: Ba has 12 O at 2.80 Å [BaO₁₂ cuboctahedron]. Sr has 12 O at 2.80 Å [SrO₁₂ cuboctahedron]. Ti has 6 O at 1.98 Å [TiO₆ octahedron]. O has 2 Ti at 1.98 Å (180° apart), 2 Ba at 2.80 Å and 2 Sr at 2.80 Å. The shortest Ba–Ti distance is 3.42 Å, Sr–Ti 3.42 Å, Ba–Sr 3.95 Å and Ti–Ti 3.95 Å.", "Formation energy: −3.367 eV per atom, from bcc Ba (space group Im-3m), fcc Sr (space group Fm-3m), ω-Ti (space group P6/mmm; optB86b-vdW puts this form 11 meV per atom lower than hcp Ti) and O₂ molecules.", "Magnetism: no moments survive from a start with parallel spins.", "Band gap (optB86b-vdW): 1.83 eV, direct, at Γ."]}, "run_times": {"this_calculation": ["The learned potential PET-MAD, first guess at the structure, which DFT may not use (10 atoms): 14 s on 4 vCPUs (AMD EPYC).", "VASP, optB86b-vdW single point, 2 runs (10 atoms): 44 s (4×4×4 k-mesh, spin-polarised, light settings) and 59 s (6×6×6 k-mesh) on 16 vCPUs.", "The learned potential PET-OMat, finite-difference Hessian to precondition DFT's relaxation (10 atoms): 14 s on 4 vCPUs (AMD EPYC).", "VASP, optB86b-vdW relaxation (10 atoms, 4×4×4 k-mesh, 3 steps): 63 s on 16 vCPUs (AMD EPYC).", "VASP, optB86b-vdW single point with band energies (10 atoms, 4×4×4 k-mesh, bands at 34 k-points): 51 s on 16 vCPUs (Intel Xeon).", "Together these used 60 vCPU-minutes."]}}